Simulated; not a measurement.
{"material": "F-43m BeS(110) on Fm-3m ZrO₂(110)", "family": "junctions of semiconductors and insulators", "design": {"substrate": "ZrO2 Fm-3m", "film": "BeS", "fit": 1}, "method": "One abrupt interface between two stoichiometric slabs in vacuum, at 0 K, with the film strained to the substrate. Indices are on the axes of each space group's standard setting. Each crystal was relaxed beforehand in r²SCAN+rVV10 in VASP. The learned potential PET-MAD ranked its faces and endings, and with D3 chose the arrangement, and but for magnetic metals and some other magnets set the film's thinning and inner displacements and each slab's far face, which DFT holds as they are. r²SCAN+rVV10 in our DFT code (PAW, 480 eV, dipole correction) relaxed up to 6 Å on each side of the interface, and the same atoms of each slab alone, for up to three pairs of endings. The values are those of the pair with the highest work of separation less the cost of its two cuts, which is the potential's less what the bare slabs gain in DFT. Band edges are those of the unstrained bulk crystals in HSE06, plus any spin–orbit shift from r²SCAN in VASP, lined up by the atoms' potentials in each slab's middle, and followed to the interface along any field there.", "check_against_measurements": {"summary": "The valence offsets were compared with published measurements on 103 pairs, whatever face was measured, and the conduction offsets on 40, many of them derived from measured gaps. They were 0.91 and 0.93 eV off (root mean square). Half of the valence offsets were within 0.38 eV, but 19 missed by over 1 eV, and the worst by 3.9 eV. Sorted afterwards, those with a face that is said to be made neutral by a partly filled plane, or with a warning of a field, did no better than predicting no change, and those with a gap of over 6 eV were about 1.2 eV off. The work and the dipole are unchecked. About a fifth of the library was added after this comparison: most of its magnets, ordered alloys and semimetals, every crystal of over 24 atoms, and those with Pr, Nd or a noble gas.", "properties": {"valence offset": {"bar": "missed, with a mean error in a change of 0.92 eV, against a bar of 0.35 and 1.76 for predicting no change", "least_change_taken_as_resolved": "0.95 eV"}, "conduction offset": {"bar": "missed, with a mean error in a change of 0.70 eV, against a bar of 0.35 and 1.42 for predicting no change", "least_change_taken_as_resolved": "0.95 eV"}}}, "known_limit": "Our DFT code often warns that a k-mesh, which is shifted off Γ, lacks the crystal's symmetry. For 107 bulk crystals with that warning, the HSE06 gaps were within 0.1 eV of VASP's. Its effect on the slabs is untested.", "warnings": ["Nothing tests how far the two crystals would react in time, or whether this interface could be grown. Other faces, endings or oxygen contents can give very different values."], "substrate": {"formula": "ZrO2", "space_group": "Fm-3m", "lattice_lengths_A": [5.081, 5.081, 5.081], "face": "(110)", "cells_in_the_ending": 1, "outer_planes_before_relaxing": "ZrO₂, ZrO₂ at 1.8 Å", "on_the_relaxed_bare_face": "each element's outermost atom lies at a depth of 0.0 Å for O and 0.3 Å for Zr", "hse06_gap_eV": 5.0, "r2scan_rvv10_gap_without_spin_orbit_coupling_eV": 3.89, "spin_orbit_coupling_included": true, "bare_ionisation_energy_eV": 6.52, "bare_electron_affinity_eV": 1.53}, "film": {"formula": "BeS", "space_group": "F-43m", "lattice_lengths_A": [4.865, 4.865, 4.865], "face": "(110)", "cells_in_the_ending": 1, "outer_planes_before_relaxing": "BeS, BeS at 1.7 Å", "on_the_relaxed_bare_face": "each element's outermost atom lies at a depth of 0.0 Å for S and 0.4 Å for Be", "note": "The lattice lengths are the unstrained crystal's, and the bare levels the strained film's.", "hse06_gap_eV": 4.08, "r2scan_rvv10_gap_without_spin_orbit_coupling_eV": 3.53, "spin_orbit_coupling_included": false, "bare_ionisation_energy_eV": 7.39, "bare_electron_affinity_eV": 3.31}, "fit": "1 cell of BeS(110) on 1 of ZrO₂(110), with [1-10] along [1-10], in 18.3 Å² and 55 atoms; the film is strained by +4.4% and +4.4% in the plane and −1.6% along its normal", "values": {"valence_offset_eV": 1.73, "conduction_offset_eV": 0.81, "work_of_separation_J_per_m2": 1.87, "shortest_distance_across_A": 1.59, "interface_dipole_eV": 2.59, "alignment": "staggered (type II), with the lower conduction edge in ZrO₂ and the higher valence edge in BeS"}, "standard_errors": {}, "definitions": {"valence_offset_eV": "The film's valence edge less the substrate's.", "conduction_offset_eV": "The film's conduction edge less the substrate's.", "work_of_separation_J_per_m2": "The energy to part the interface into two relaxed slabs, with the film still strained.", "shortest_distance_across_A": "The shortest distance between an atom of the substrate and one of the film.", "interface_dipole_eV": "How far joining raises the film's levels against the substrate's, from where a common vacuum level puts them."}, "search": ["the learned potential PET-MAD, with D3's dispersion, relaxed 32 placings, and has a work of separation of 1.92 J/m² for this one", "ZrO₂ ends, before relaxing and in one cell of its face, in ZrO₂, ZrO₂ at 1.8 Å", "BeS ends, before relaxing and in one cell of its face, in BeS, BeS at 1.7 Å"], "other_endings": [], "bonding": "shortest distance across 1.59 Å (Be–O, the film's atom first); contacts within 1.17 times their covalent radii and 0.7 Å of both atoms' shortest: Be–O 5.5 per nm² at 1.59 Å, S–Zr 5.5 per nm² at 2.65 Å", "structure": {"cell_A": [[3.593, 0.0, 0.0], [0.0, 5.081, 0.0], [0.0, 0.0, 50.4]], "symbols": "Zr O O Zr O O Zr O O Zr O O Zr O O Zr O O Zr O O Zr O O Zr O O Zr O O Zr O O Be S Be S Be S Be S Be S Be S Be S Be S Be S Be S Be S", "substrate_atoms": 33, "positions_from_the_learned_potential_A": [[0.0, 5.08, 7.11], [1.8, 1.23, 6.85], [1.8, 3.86, 6.85], [1.8, 2.54, 8.5], [0.0, 3.8, 8.68], [0.0, 1.27, 8.69], [3.59, 0.0, 10.55], [1.8, 1.27, 10.48], [1.8, 3.82, 10.48], [1.8, 2.54, 12.27], [0.0, 3.81, 12.27], [0.0, 1.27, 12.27], [0.0, 0.0, 14.06], [1.8, 1.27, 14.06], [1.8, 3.81, 14.06], [1.8, 2.54, 15.86], [0.0, 3.81, 15.86], [0.0, 1.27, 15.86], [0.0, 0.0, 17.66], [1.8, 1.27, 17.66], [1.8, 3.81, 17.66], [1.8, 2.54, 19.45], [0.0, 3.81, 19.45], [0.0, 1.27, 19.45], [0.0, 0.01, 21.2], [1.79, 1.4, 21.26], [1.8, 3.94, 21.24], [1.8, 2.55, 23.09], [0.0, 3.67, 22.98], [3.59, 1.18, 23.07], [3.59, 5.03, 24.7], [1.79, 1.47, 25.1], [1.79, 4.11, 24.52], [1.79, 2.49, 43.09], [3.59, 3.41, 43.55], [3.59, 4.68, 41.88], [1.79, 0.84, 41.85], [1.79, 2.13, 40.13], [3.59, 3.39, 40.15], [3.59, 4.67, 38.46], [1.79, 0.84, 38.46], [1.79, 2.13, 36.77], [3.59, 3.38, 36.77], [3.59, 4.67, 35.08], [1.79, 0.84, 35.08], [1.79, 2.13, 33.39], [3.59, 3.38, 33.39], [3.59, 4.67, 31.69], [1.79, 0.84, 31.69], [1.79, 2.13, 29.98], [3.59, 3.38, 30.04], [3.59, 4.7, 28.38], [1.8, 0.84, 28.28], [1.79, 2.21, 26.5], [3.59, 3.37, 26.79]], "relaxed_positions_A": [[0.0, 5.08, 7.11], [1.8, 1.23, 6.85], [1.8, 3.86, 6.85], [1.8, 2.54, 8.5], [0.0, 3.8, 8.68], [0.0, 1.27, 8.69], [3.59, 0.0, 10.55], [1.8, 1.27, 10.48], [1.8, 3.82, 10.48], [1.8, 2.54, 12.27], [0.0, 3.81, 12.27], [0.0, 1.27, 12.27], [0.0, 0.0, 14.06], [1.8, 1.27, 14.06], [1.8, 3.81, 14.06], [1.8, 2.54, 15.86], [0.0, 3.81, 15.86], [0.0, 1.27, 15.86], [0.0, 0.0, 17.66], [1.8, 1.27, 17.66], [1.8, 3.81, 17.66], [1.8, 2.54, 19.45], [0.0, 3.81, 19.45], [0.0, 1.27, 19.45], [-0.0, 0.01, 21.22], [1.8, 1.41, 21.26], [1.8, 3.96, 21.23], [1.8, 2.55, 23.11], [-0.0, 3.66, 22.97], [3.59, 1.16, 23.08], [3.59, 5.02, 24.71], [1.8, 1.46, 25.12], [1.8, 4.1, 24.52], [1.8, 2.5, 43.12], [3.59, 3.42, 43.58], [3.59, 4.69, 41.91], [1.8, 0.85, 41.88], [1.8, 2.15, 40.16], [3.59, 3.41, 40.18], [3.59, 4.69, 38.5], [1.8, 0.86, 38.5], [1.8, 2.14, 36.8], [3.59, 3.4, 36.8], [3.59, 4.69, 35.11], [1.8, 0.86, 35.11], [1.8, 2.14, 33.42], [3.59, 3.4, 33.42], [3.59, 4.69, 31.73], [1.8, 0.86, 31.73], [1.8, 2.14, 30.02], [3.59, 3.39, 30.06], [3.59, 4.7, 28.41], [1.8, 0.85, 28.3], [1.8, 2.19, 26.53], [3.59, 3.37, 26.79]], "largest_force_eV_per_A": 0.042}, "notes_on_the_results": {"warnings": ["In the slab of BeS, the elements' potentials have shifted from the bulk's by amounts that differ by 0.31 eV, and their mean places its edges."]}, "run_times": ["structure search with the learned potential PET-MAD and D3 (55 atoms): 153 s on 16 vCPUs (AMD EPYC).", "r²SCAN+rVV10 potentials and edges of a bulk crystal in our DFT code, 2 runs (2 to 3 atoms): 3 to 4 s each on 16 vCPUs (AMD EPYC).", "HSE06 band edges of a bulk crystal in our DFT code, 2 runs (2 to 3 atoms): 6 to 7 s each on 16 vCPUs (AMD EPYC, Intel Xeon).", "r²SCAN+rVV10 relaxation of a slab in our DFT code, 3 runs (22 to 55 atoms): 14 to 249 s each on 16 vCPUs (AMD EPYC, Intel Xeon).", "r²SCAN+rVV10 single point of a slab in our DFT code, 3 runs (22 to 55 atoms): 10 to 37 s each on 16 vCPUs (AMD EPYC, Intel Xeon)."]}